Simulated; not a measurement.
{"property": "wetting of a surface by a metal: the energies of its first pseudomorphic layers", "metal": "Ta", "substrate": "Rh(111)", "series": ["Whole layers on Rh(111), by the metal", "Whole layers of Ta, by the substrate"], "slab": "The slab was cut from the bulk crystal, and its lowest 2 atoms are held. Its cell has 8 atoms.", "method": "Plane-wave PAW DFT, with a dipole correction, a 18×18 k-mesh and 0.15 eV of Gaussian smearing, from which the energies are extrapolated to none. r²SCAN+rVV10 (cutoff 450 eV) chose the structures. PBEsol (420 eV), rev-vdW-DF2 (420 eV) and RPBE (420 eV) relaxed those again wherever they give a value, with no wider search. Each of these has its own lattice constant. In the DFT code each final energy had a search for lower electronic states with collinear spins, which doesn't try every magnetic order. There is no spin–orbit, zero-point or thermal term, and no vibrations were calculated. The free atom is in each method's lowest state, which needn't be the real atom's.", "search": "Each layer has one atom in the face's smallest cell. It was relaxed from each deep hollow of the best stack so far. Each method then relaxed the best again from a shifted start with no symmetry, while the other places may be saddles. The buried layer began as the first, with its atom and the substrate's top one swapped. The face's smallest cell allows nothing with a longer period, such as a slightly denser or looser layer, a dislocation, a ripple, or an alloy or antiferromagnetic order within a layer, any of which could lie lower. The clean face is unreconstructed too, which favours wetting where the real one reconstructs.", "definitions": "A layer's energy is the best stack's with it less the best without it, for each atom, over the unstrained bulk metal. If the first is negative, a whole layer is lower than large islands on this bare surface, so the metal wets it in equilibrium. If it's positive, this pseudomorphic layer alone doesn't wet.", "known_errors": "This method missed our own mark against measurements. In r²SCAN+rVV10 the first layer's sign gave the observed growth in 29 of 35 pairs, and wrongly said 'wets' in 1 and 'does not wet' in 5, while guessing that metals alone are wetted gets 29. Most of the latter misses are cobalt's. Real growth needn't be in equilibrium, and no nitride or carbide was among those pairs. On twelve of their own faces, metals' layers, which should be zero, were within 0.04 eV of it (about 1% of their cohesive energies). The smallest cell can hold a layer that isn't stable. Growing a stack layer by layer can miss a lower one. ", "doubts": ["Some of these results are doubtful; see the notes after them."], "layers'_energies_over_the_bulk_metal_eV": {"layer 1": {"r²SCAN+rVV10": 0.24, "PBEsol": 0.21, "rev-vdW-DF2": 0.19, "RPBE": 0.27}, "layer 2": {"r²SCAN+rVV10": 0.32, "PBEsol": 0.3, "rev-vdW-DF2": 0.26, "RPBE": 0.26}, "layer 3": {"r²SCAN+rVV10": 0.55, "PBEsol": 0.52, "rev-vdW-DF2": 0.48, "RPBE": 0.47}}, "agreement_on_the_sign": {"layer 1": "all 4 methods agree", "layer 2": "all 4 methods agree", "layer 3": "all 4 methods agree"}, "first_layer's_change_of_the_surface_energy_J_per_m2": {"r²SCAN+rVV10": 0.61, "PBEsol": 0.53, "rev-vdW-DF2": 0.48, "RPBE": 0.66}, "first_layer's_binding_against_free_atoms_eV": {"r²SCAN+rVV10": 8.07, "PBEsol": 8.73, "rev-vdW-DF2": 8.07, "RPBE": 7.21}, "first_layer_buried_under_the_substrate's_top_layer_over_lying_on_it_eV": {"r²SCAN+rVV10": -1.02, "PBEsol": -0.94, "rev-vdW-DF2": -0.96, "RPBE": -1.03}, "free_atom's_unpaired_electrons": {"r²SCAN+rVV10": 3.0, "PBEsol": 3.0, "rev-vdW-DF2": 3.0, "RPBE": 3.0}, "bulk_metal_cohesive_energy_eV": {"r²SCAN+rVV10": 8.31, "PBEsol": 8.93, "rev-vdW-DF2": 8.26, "RPBE": 7.48}, "in_r²SCAN+rVV10": {"surface_cell_ang": [[2.679, 0.0], [1.339, 2.32]], "bulk_metal": "bcc, with a = 3.294 Å", "principal_strains_of_the_layers_percent": {"against its own bcc (110)": [-0.4, -18.7], "against fcc (111) at the same volume per atom": [-8.7, -8.7]}, "clean_slab": {"work_function_eV": 5.24}, "with 1 layer": {"neighbours_beneath_from_the_first_layer_up": ["3 Rh at 2.73 Å, and straight above Rh at a depth of 4.49 Å"], "top_layer's_other_places_over_this_one_eV": {"3 Rh at 2.74 Å, and straight above Rh at a depth of 6.69 Å": 0.03}, "bader_charges_from_the_first_layer_up_e": [0.37], "Hirshfeld_moments_from_the_first_layer_up_muB": [0.0], "top_layer's_d_band_centre_within_-10_to_8_eV_of_the_Fermi_level_eV": 0.91, "work_function_eV": 5.57, "atoms_ang": ["Rh 1.339 0.773 2.000", "Rh 2.679 1.547 4.187", "Rh 0.000 0.000 6.352", "Rh 1.340 0.773 8.552", "Rh 2.679 1.546 10.741", "Rh 0.001 0.000 12.924", "Rh 1.340 0.773 15.103", "Rh 2.680 1.546 17.346", "Ta 5.358 3.093 19.591"]}, "with 2 layers": {"neighbours_beneath_from_the_first_layer_up": ["1 Rh at 2.72 Å and 2 Rh at 2.74 Å, and straight above Rh at a depth of 4.50 Å", "2 Ta at 2.88 Å"], "top_layer's_other_places_over_this_one_eV": {"3 Ta at 3.04 Å, and straight above Rh at a depth of 9.31 Å": 0.07}, "bader_charges_from_the_first_layer_up_e": [0.43, -0.03], "Hirshfeld_moments_from_the_first_layer_up_muB": [0.0, 0.0], "top_layer's_d_band_centre_within_-10_to_8_eV_of_the_Fermi_level_eV": 0.99, "work_function_eV": 5.57, "atoms_ang": ["Rh 1.339 0.773 2.000", "Rh 2.679 1.547 4.187", "Rh -0.003 -0.001 6.353", "Rh 1.335 0.772 8.552", "Rh 2.673 1.544 10.740", "Rh -0.007 -0.002 12.920", "Rh 1.330 0.769 15.101", "Rh 2.658 1.537 17.348", "Ta 5.351 3.091 19.600", "Ta 7.319 4.227 22.149"]}, "with 3 layers": {"neighbours_beneath_from_the_first_layer_up": ["2 Rh at 2.73 Å and 1 Rh at 2.74 Å, and straight above Rh at a depth of 4.50 Å", "2 Ta at 2.93 Å", "2 Ta at 2.90 Å"], "top_layer's_other_places_over_this_one_eV": {"3 Ta at 3.05 Å, and straight above Rh at a depth of 11.98 Å": 0.1}, "bader_charges_from_the_first_layer_up_e": [0.4, 0.03, -0.03], "Hirshfeld_moments_from_the_first_layer_up_muB": [0.0, 0.0, 0.0], "top_layer's_d_band_centre_within_-10_to_8_eV_of_the_Fermi_level_eV": 0.98, "work_function_eV": 5.62, "atoms_ang": ["Rh 1.339 0.773 2.000", "Rh 2.679 1.547 4.187", "Rh -0.001 0.000 6.353", "Rh 1.338 0.772 8.552", "Rh 2.677 1.545 10.740", "Rh -0.002 -0.001 12.920", "Rh 1.340 0.771 15.101", "Rh 2.682 1.541 17.347", "Ta 5.347 3.088 19.602", "Ta 6.042 4.233 22.206", "Ta 8.048 5.396 24.777"]}, "with the buried layer": {"top_atoms_ang": ["Rh 0.002 -0.001 12.908", "Rh 1.342 0.772 15.171", "Ta 2.681 1.545 17.446", "Rh 5.360 3.092 19.631"]}}, "notes_on_the_results": {"doubts": ["The clean slab is magnetic in r²SCAN+rVV10, which may be an artefact, and the energies there include whatever of that magnetism the metal quenches."]}, "run_times": ["r²SCAN+rVV10 relaxation of a bulk metal in the DFT code, 2 runs (1 atoms): 9 to 12 s each on 8 vCPUs (AMD EPYC).", "r²SCAN+rVV10 relaxation of a clean slab (8 atoms): 145 s on 16 vCPUs (AMD EPYC).", "r²SCAN+rVV10 relaxation of whole layers, with the search for lower states, in the DFT code, 11 runs (9 to 11 atoms): 367 to 867 s each on 8 vCPUs (AMD EPYC).", "r²SCAN+rVV10 relaxation of whole layers from a shifted start, with no symmetry, in the DFT code, 4 runs (9 to 11 atoms): 113 to 158 s each on 8 vCPUs (AMD EPYC).", "PBEsol relaxation of a bulk metal in the DFT code, 2 runs (1 atoms): 8 s each on 8 vCPUs (AMD EPYC).", "PBEsol relaxation of a clean slab (8 atoms): 5 s on 16 vCPUs (AMD EPYC).", "PBEsol relaxation of whole layers, with the search for lower states, in the DFT code, 4 runs (9 to 11 atoms): 127 to 148 s each on 8 vCPUs (AMD EPYC).", "PBEsol relaxation of whole layers from a shifted start, with no symmetry, in the DFT code, 4 runs (9 to 11 atoms): 36 to 78 s each on 8 vCPUs (AMD EPYC).", "rev-vdW-DF2 relaxation of a bulk metal in the DFT code, 2 runs (1 atoms): 8 to 11 s each on 8 vCPUs (AMD EPYC).", "rev-vdW-DF2 relaxation of a clean slab (8 atoms): 6 s on 16 vCPUs (AMD EPYC).", "rev-vdW-DF2 relaxation of whole layers, with the search for lower states, in the DFT code, 4 runs (9 to 11 atoms): 126 to 171 s each on 8 vCPUs (AMD EPYC).", "rev-vdW-DF2 relaxation of whole layers from a shifted start, with no symmetry, in the DFT code, 4 runs (9 to 11 atoms): 47 to 65 s each on 8 vCPUs (AMD EPYC, Intel Xeon).", "RPBE relaxation of a bulk metal in the DFT code, 2 runs (1 atoms): 8 to 9 s each on 8 vCPUs (AMD EPYC).", "RPBE relaxation of a clean slab (8 atoms): 5 s on 16 vCPUs (AMD EPYC).", "RPBE relaxation of whole layers, with the search for lower states, in the DFT code, 4 runs (9 to 11 atoms): 135 to 236 s each on 8 vCPUs (AMD EPYC).", "RPBE relaxation of whole layers from a shifted start, with no symmetry, in the DFT code, 4 runs (9 to 11 atoms): 48 to 76 s each on 8 vCPUs (AMD EPYC).", "r²SCAN+rVV10 single point of a clean slab, with the search for lower states, in the DFT code (8 atoms): 157 s on 16 vCPUs (AMD EPYC).", "r²SCAN+rVV10 states of a free atom in the DFT code (1 atoms): 49 s on 8 vCPUs (AMD EPYC).", "PBEsol single point of a clean slab, with the search for lower states, in the DFT code (8 atoms): 37 s on 16 vCPUs (AMD EPYC).", "PBEsol states of a free atom in the DFT code (1 atoms): 16 s on 8 vCPUs (AMD EPYC).", "rev-vdW-DF2 single point of a clean slab, with the search for lower states, in the DFT code (8 atoms): 48 s on 16 vCPUs (AMD EPYC).", "rev-vdW-DF2 states of a free atom in the DFT code (1 atoms): 31 s on 8 vCPUs (AMD EPYC).", "RPBE single point of a clean slab, with the search for lower states, in the DFT code (8 atoms): 50 s on 16 vCPUs (AMD EPYC).", "RPBE states of a free atom in the DFT code (1 atoms): 17 s on 8 vCPUs (AMD EPYC)."]}